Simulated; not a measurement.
{"series": "Adsorption of ammonia and the methylamines on Co(0001), with a full layer of H in fcc hollows", "what_changes": "the number of methyl groups", "about": "These values are gathered from the members' own records, and the series may have further members that aren't given here. A pair of members is compared in the methods that have both. The methods disagree on it if two put it in opposite orders, each by more than any stated margin, and it's otherwise too close to tell if one is within that margin. Signs are counted likewise. A percentage is null where the mean size is within the margin. Agreement between methods doesn't show that they're right.", "quantities": [{"quantity": "adsorption energy, in eV", "methods_and_checks": ["Plane-wave PAW DFT, with one adsorbate in a periodic slab's cell. A learned potential proposed the poses, r²SCAN+rVV10 relaxed the best, and the other functionals took its lowest structure, which they relaxed again on metals and left as it was elsewhere, so another form may be lower in them. Each value is for the lowest structure found in which the adsorbate stays whole, counted from the clean slab and the free adsorbate, and is negative for binding. A member that reacted in every start, or in effect in its lowest structure, is missing. Reactions weren't searched for and no barrier was calculated, so a member with no remark on a lower product may be only metastable too. Members can also differ in their cell, as each one's coverage shows, and unlike surfaces in their slab's thickness and in how fully they're ended."], "members": [{"member": "NH3", "note": "1.2 per nm²; N bonded to the surface's Co at 2.32 Å; its class is unchecked against measurements", "r²SCAN+rVV10": -0.22, "rev-vdW-DF2": -0.15, "vdW-DF2": -0.15, "RPBE": -0.02}, {"member": "HNMe2", "note": "1.2 per nm²; N partly bonded to the surface's Co at 2.43 Å; the search also met a lower product of a reaction, at -0.53 eV in r²SCAN+rVV10; its class is unchecked against measurements", "r²SCAN+rVV10": -0.51, "rev-vdW-DF2": -0.44, "vdW-DF2": -0.39}, {"member": "NMe3", "note": "1.2 per nm²; no bond to the surface; the search also met a lower product of a reaction, at -0.66 eV in r²SCAN+rVV10; its class is unchecked against measurements", "r²SCAN+rVV10": -0.58, "rev-vdW-DF2": -0.52, "vdW-DF2": -0.48}], "agreement": {"margin": 0.05, "rev-vdW-DF2 against r²SCAN+rVV10": {"on_each_member's_sign": {"agree": 3, "disagree": 0}, "on_each_pair's_order": {"agree": 3, "disagree": 0}, "mean_difference": 0.0667, "mean_absolute_difference_as_percent_of_the_mean_size": 15.3, "mean_absolute_difference_in_changes_between_members_as_percent_of_their_mean_size": 2.8}, "vdW-DF2 against r²SCAN+rVV10": {"on_each_member's_sign": {"agree": 3, "disagree": 0}, "on_each_pair's_order": {"agree": 3, "disagree": 0}, "mean_difference": 0.0967, "mean_absolute_difference_as_percent_of_the_mean_size": 22.1, "mean_absolute_difference_in_changes_between_members_as_percent_of_their_mean_size": 13.9}}}]}